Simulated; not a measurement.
{"formula": "Cs2EuAt4", "space_group": "I4/mmm", "property": "relaxed structure and formation energy", "method": {"name": "r²SCAN+rVV10", "program": "our DFT code", "known_error": "On compounds with a large volume per atom in our tests, it missed measured formation enthalpies by 0.06 eV per atom and volumes by 1.7% on average."}, "notes": ["DFT took every step of the relaxation. No distortion of lower symmetry was looked for, except any that an order of spins or orbitals brings, so the crystal may be unstable against one.", "The values with spin–orbit coupling rest on a further run, with no atom moved and the spins started along c. All the others leave it out. In our tests on six compounds, our DFT code and VASP differed by 0.01 eV per atom on average in the coupling's effect on the formation energy.", "The hull is built from a list of measured and predicted phases of these elements, in the same method. Most of those were relaxed by a learned potential and then loosely by DFT, which in a few left the potential's cell as it was.", "A label such as At1 counts that element's sites, in the structure's order.", "Our list of phases has no other structure of this formula, so none was compared.", "Nearly all the compounds of At from which the hull is built are copies of like elements' compounds, so a missing competing phase is likelier than usual.", "r²SCAN puts Eu's filled 4f levels too high, which narrows the gap of a compound of divalent Eu or closes it, and its volume can be 5% too small. Spin–orbit coupling, left out unless a result names it, is strong in At. In our r²SCAN tests it raised four astatides' formation energies by 0.2 eV per At atom, lowered KAtF₄'s by as much, and narrowed the astatides' gaps by up to 0.9 eV.", "Astatine has no stable isotope, so this crystal is radioactive.", "Its gap is called direct or indirect in the zone of the magnetic cell, which is twice as large as the crystal's primitive cell and folds its bands.", "Its band edges weren't searched for again with spin–orbit coupling, so its gap with that may be too wide. Its two gaps alone don't show whether spin–orbit coupling has inverted the bands.", "The gap in r²SCAN+rVV10 is typically 20 to 30% too narrow, by our tests.", "With spin–orbit coupling a gap in r²SCAN+rVV10 is usually too narrow, unless the bands are inverted, so it needn't be nearer the real one than the gap without.", "r²SCAN+rVV10 can choose the wrong magnetic order, or give one to a crystal that really has none."], "structure": {"cell": {"a": 6.396, "c": 19.557}, "sites": [["Cs", "4e", 0, 0, 0.3635], ["Eu", "2a", 0, 0, 0], ["At", "4c", 0, 0.5, 0], ["At", "4e", 0, 0, 0.1681]], "relaxed_in": "r²SCAN+rVV10", "before_relaxation": {"source": "a guess, made by putting other elements into another crystal's structure, with its cell estimated from like compounds, by learned potentials and a fit to DFT's volumes", "space_group": "I4/mmm", "cell": {"a": 6.115, "c": 21.35}, "sites": [["Cs", "4e", 0, 0, 0.3618], ["Eu", "2a", 0, 0, 0], ["At", "4c", 0, 0.5, 0], ["At", "4e", 0, 0, 0.1667]]}}, "values": {"formation_energy_eV_per_atom": -1.556, "energy_above_hull_meV_per_atom": 55, "band_gap_eV": 1.13, "gap_is_direct": true, "least_direct_gap_eV": 1.13, "density_g_per_cm3": 5.22, "volume_Å3_per_atom": 57.14, "magnetic_order": "antiferromagnetic", "kind_of_order_is_decided_in_this_method": true, "net_moment_μB_per_formula_unit": 0.0, "formation_energy_with_spin_orbit_eV_per_atom": -1.43, "band_gap_with_spin_orbit_eV": 0.83, "dimensions_of_bonding": 3, "is_polar": false, "nearest_neighbours_Å": {"Eu–At": 3.2, "Cs–At": 3.82}, "neighbours": {"Cs": "9 At (1 at 3.82, 4 at 4.17 and 4 at 4.56 Å)", "Eu": "6 At (4 at 3.20 and 2 at 3.29 Å) [EuAt₆ octahedron]", "At1": "2 Eu at 3.20 Å (180° apart) and 4 Cs at 4.17 Å", "At2": "1 Eu at 3.29 Å and 5 Cs (1 at 3.82 and 4 at 4.56 Å)"}, "lowest_mixture_of_other_formulas": [{"formula": "CsEu2At5", "space_group": "P2_1/c", "share_of_atoms": 0.571, "formation_energy_eV_per_atom": -1.607, "structure_is_by_analogy": true}, {"formula": "CsAt", "space_group": "Pm-3m", "share_of_atoms": 0.429, "formation_energy_eV_per_atom": -1.614, "structure_is_by_analogy": true}], "energy_above_that_mixture_meV_per_atom": 55}, "notes_on_the_results": {"notes": ["The formation energy is relative to bcc Cs, distorted bcc Eu (antiferromagnetic in r²SCAN+rVV10) and solid At₂ (a calculated form, as the solid has never been made)."]}, "run_times": {"relaxation_and_ground_state": ["Our DFT code, r²SCAN+rVV10 single point, 9 runs (spin-polarised): from 46 s (7 atoms, 3×3×3 k-mesh, light settings) to 2.2 min (7 atoms, 128 k-points, light settings) on 4 vCPUs (Intel Xeon), summing to 12 min.", "Our DFT code, r²SCAN+rVV10 single point, 3 runs (14 atoms, spin-polarised, light settings): from 30 s (32 k-points) to 57 s (64 k-points) on 16 vCPUs (Intel Xeon), summing to 2.1 min.", "Our DFT code, r²SCAN+rVV10 relaxation, 5 runs (spin-polarised): from 43 s (7 atoms, 75 k-points, 2 steps) to 9.2 min (7 atoms, 75 k-points, 25 steps) on 16 vCPUs (Intel Xeon), summing to 16 min.", "Our DFT code, r²SCAN+rVV10 single point with band energies, 3 runs (14 atoms, spin-polarised): from 41 s (15 k-points, bands at 11 k-points) to 2.6 min (64 k-points, bands at 46 k-points) on 16 vCPUs (Intel Xeon), summing to 5.2 min.", "Our DFT code, r²SCAN+rVV10+SOC single point with band energies (14 atoms, 15 k-points, bands at 11 k-points): 3.7 min on 16 vCPUs (AMD EPYC).", "Together these used 8.0 vCPU-hours."]}}